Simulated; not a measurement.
{"formula": "Sc3Mn3Ge2Si", "space_group": "P-62m", "property": "orbital make-up of the electronic states", "method": {"name": "r²SCAN, with Löwdin's projections of the states", "program": "our DFT code", "known_error": "In our tests on 61 crystals, our DFT code and VASP agreed within 0.05 eV on a centre and 1 point on a share nine times in ten, but another choice of orbitals often changes a share by 10 to 60% of itself, and typically moves a centre by 0.1 eV, or by 0.3 for an early metal's d and 0.7 for a metal's p."}, "notes": ["Our DFT code projects the states on free atoms' orbitals, made orthogonal by Löwdin's method, and our own script averages over energy, so counts and shares are approximate.", "A shell's centre is the mean energy of the middle 80% of its filled states, over all its element's atoms, and its marks are the means around their 10% and 90% points. Its count includes its share of the bonds, so a formally empty shell has one too.", "Energies are from the Fermi level, and states are counted down to −12 eV, or −17 for Sc 3d, Ge 4s, Ge 4p and Si 3p. A shell may have gaps between its marks, so its centre is a mean and needn't be a level. Weight in a distant band can pull a mark far out, and the centre too.", "Densities of states are of both spins, and are converged to about 5%, except beside narrow peaks and in dips. Those at the Fermi level are averaged over about 0.1 eV, so beside a steep edge they take in its tail.", "The rest of the states lies in shells that aren't named, such as most elements' outer s, or in no orbital, as between the atoms. Most metals' empty p shells aren't projected on, so their neighbours' counts and shares take in part of that weight.", "The d shell of Sc is wide enough to take in part of the neighbours' states, so its weight in the filled states and at the Fermi level can be too high.", "The remaining notes are on the crystal's structure and ground state.", "A non-collinear magnetic order, of which none was calculated, may be lower.", "r²SCAN can give a metal moments that are too large, or that the real one lacks, and can choose the wrong order.", "r²SCAN's large moments on Mn made several metals' volumes over 5% too large in our tests."], "caution": "The crystal's structure or ground state is in some doubt; see the notes after the results.", "values": {"filled_shells": {"Sc 3d": {"electrons_per_atom": 1.9, "centre_eV": -2.13, "lower_mark_eV": -6.1, "upper_mark_eV": -0.4}, "Mn 3d": {"electrons_per_atom": 5.7, "centre_eV": -3.0, "lower_mark_eV": -4.4, "upper_mark_eV": -1.0}, "Ge 4s": {"electrons_per_atom": 1.4, "centre_eV": -9.19, "lower_mark_eV": -10.0, "upper_mark_eV": -6.6}, "Ge 4p": {"electrons_per_atom": 3.5, "centre_eV": -2.91, "lower_mark_eV": -4.9, "upper_mark_eV": -1.3}, "Si 3p": {"electrons_per_atom": 3.5, "centre_eV": -3.44, "lower_mark_eV": -5.4, "upper_mark_eV": -1.2}}, "states_at_the_fermi_level_per_eV_per_atom": 0.57, "mean_states_per_eV_per_atom_in_ranges_from_the_fermi_level": {"−1.5 to 0 eV": 0.49, "−0.3 to 0 eV": 0.44, "0 to 0.3 eV": 0.8, "0 to 1.5 eV": 0.8}, "shares_at_the_fermi_level_percent": {"Sc 3d": 42, "Mn 3d": 42, "Si 3p": 3, "Ge 4p": 3, "the rest": 10}, "states_at_the_fermi_level_per_eV_per_atom_of_its_element": {"Sc 3d": 0.72, "Mn 3d": 0.71, "Ge 4s": 0.007, "Ge 4p": 0.075, "Si 3p": 0.16}}, "structure": {"cell": {"a": 6.671, "c": 3.944}, "sites": [["Sc", "3f", 0.418, 0, 0], ["Mn", "3g", 0.7644, 0, 0.5], ["Ge", "2d", "1/3", "2/3", 0.5], ["Si", "1a", 0, 0, 0]], "relaxed_in": "r²SCAN", "starting_structure": "a guess, made by putting other elements into another crystal's structure, and relaxing or resizing it with learned potentials"}, "ground_state": {"method": "r²SCAN", "program": "our DFT code", "energy_above_hull_meV_per_atom": 0, "magnetic_order": "antiferromagnetic"}, "notes_on_the_results": {"notes": ["Within 1.5 eV of the Fermi level the density of states, per eV and atom and averaged over about 0.1 eV, is highest (1.03) at the upper end of that range. Within 1.5 eV of the Fermi level it is lowest (0.34) at −1.05 eV.", "The remaining notes are on the crystal's structure and ground state.", "In its magnetic order, a distortion strains the crystal by up to 0.4% and shifts atoms by up to 0.03 Å, which is averaged out in the structure that is given."]}, "run_times": {"this_property": ["Our DFT code, r²SCAN single point with density of states (18 atoms, 162 k-points, 1,020-point k-mesh for the density of states, spin-polarised): 3.5 min on 16 vCPUs (AMD EPYC)."]}}